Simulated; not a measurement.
{"series": "Ordered monolayers: R = octyl; bare Nb(110); 5.21 molecules per nm²", "what_changes": "the head", "about": "These values are gathered from the members' own records, and the series may have further members that aren't given here. A pair of members is compared in the methods that have both. The methods disagree on it if two put it in opposite orders, each by more than any stated margin, and it's otherwise too close to tell if one is within that margin. Signs are counted likewise. A percentage is null where the mean size is within the margin. Agreement between methods doesn't show that they're right.", "quantities": [{"quantity": "the energy of the equation, per molecule, in eV", "methods_and_checks": ["Plane-wave PAW DFT in VASP 6.6.1, at 0 K with no vibrations. rev-vdW-DF2 relaxed the structures, and r²SCAN+rVV10, optB88-vdW and BEEF-vdW are single points on those. These calculations missed our marks against measured monolayers, as their changes of work function are off by 69 to 87%, mostly too negative, and their energies are unchecked. A second, harder search of 55 random layers found a packing over 0.1 eV lower for 3 of them, by up to 0.3 eV (16%). It moved their changes of work function, which depend strongly on the packing, by about 0.14 eV (12%) on average, and by up to 1.6 eV."], "members": [{"member": "R–COOH → RCOO* + ½ H₂", "note": "A carboxylate has bent over, and binds through its carbon too, with two single C–O bonds. Its dipole is unlike the upright form's.", "rev-vdW-DF2": -3.58, "r²SCAN+rVV10": -3.85, "optB88-vdW": -3.87, "BEEF-vdW": -2.96}, {"member": "R–NH₂ → RNH₂*", "rev-vdW-DF2": -1.43, "r²SCAN+rVV10": -1.5, "optB88-vdW": -1.72, "BEEF-vdW": -1.02}, {"member": "R–PO(OH)₂ → RPO₃H* + ½ H₂", "rev-vdW-DF2": -3.54, "r²SCAN+rVV10": -3.8, "optB88-vdW": -3.94, "BEEF-vdW": -2.88}, {"member": "R–SH → RS* + ½ H₂", "rev-vdW-DF2": -3.14, "r²SCAN+rVV10": -3.38, "optB88-vdW": -3.35, "BEEF-vdW": -2.62}], "agreement": {"margin": 0.1, "all methods": {"on_each_member's_sign": {"agree": 4, "disagree": 0}, "on_each_pair's_order": {"agree": 5, "disagree": 0, "too_close_to_tell": 1}}, "r²SCAN+rVV10 against rev-vdW-DF2": {"on_each_member's_sign": {"agree": 4, "disagree": 0}, "on_each_pair's_order": {"agree": 5, "disagree": 0, "too_close_to_tell": 1}, "mean_difference": -0.21, "mean_absolute_difference_as_percent_of_the_mean_size": 7.2, "mean_absolute_difference_in_changes_between_members_as_percent_of_their_mean_size": 9.1}, "optB88-vdW against rev-vdW-DF2": {"on_each_member's_sign": {"agree": 4, "disagree": 0}, "on_each_pair's_order": {"agree": 5, "disagree": 0, "too_close_to_tell": 1}, "mean_difference": -0.297, "mean_absolute_difference_as_percent_of_the_mean_size": 10.2, "mean_absolute_difference_in_changes_between_members_as_percent_of_their_mean_size": 8.3}, "BEEF-vdW against rev-vdW-DF2": {"on_each_member's_sign": {"agree": 4, "disagree": 0}, "on_each_pair's_order": {"agree": 5, "disagree": 0, "too_close_to_tell": 1}, "mean_difference": 0.552, "mean_absolute_difference_as_percent_of_the_mean_size": 18.9, "mean_absolute_difference_in_changes_between_members_as_percent_of_their_mean_size": 12.4}}}, {"quantity": "the change of work function, in eV", "methods_and_checks": ["Plane-wave PAW DFT in VASP 6.6.1, at 0 K with no vibrations. rev-vdW-DF2 relaxed the structures, and r²SCAN+rVV10, optB88-vdW and BEEF-vdW are single points on those. These calculations missed our marks against measured monolayers, as their changes of work function are off by 69 to 87%, mostly too negative, and their energies are unchecked. A second, harder search of 55 random layers found a packing over 0.1 eV lower for 3 of them, by up to 0.3 eV (16%). It moved their changes of work function, which depend strongly on the packing, by about 0.14 eV (12%) on average, and by up to 1.6 eV."], "members": [{"member": "R–COOH → RCOO* + ½ H₂", "note": "A carboxylate has bent over, and binds through its carbon too, with two single C–O bonds. Its dipole is unlike the upright form's.", "rev-vdW-DF2": -1.18, "r²SCAN+rVV10": -1.29, "optB88-vdW": -1.1, "BEEF-vdW": -1.01}, {"member": "R–NH₂ → RNH₂*", "rev-vdW-DF2": -2.8, "r²SCAN+rVV10": -2.99, "optB88-vdW": -2.81, "BEEF-vdW": -2.77}, {"member": "R–PO(OH)₂ → RPO₃H* + ½ H₂", "rev-vdW-DF2": -2.52, "r²SCAN+rVV10": -2.72, "optB88-vdW": -2.49, "BEEF-vdW": -2.41}, {"member": "R–SH → RS* + ½ H₂", "rev-vdW-DF2": -2.33, "r²SCAN+rVV10": -2.5, "optB88-vdW": -2.29, "BEEF-vdW": -2.22}], "agreement": {"margin": 0.3, "all methods": {"on_each_member's_sign": {"agree": 4, "disagree": 0}, "on_each_pair's_order": {"agree": 4, "disagree": 0, "too_close_to_tell": 2}}, "r²SCAN+rVV10 against rev-vdW-DF2": {"on_each_member's_sign": {"agree": 4, "disagree": 0}, "on_each_pair's_order": {"agree": 4, "disagree": 0, "too_close_to_tell": 2}, "mean_difference": -0.168, "mean_absolute_difference_as_percent_of_the_mean_size": 7.6, "mean_absolute_difference_in_changes_between_members_as_percent_of_their_mean_size": 5.7}, "optB88-vdW against rev-vdW-DF2": {"on_each_member's_sign": {"agree": 4, "disagree": 0}, "on_each_pair's_order": {"agree": 4, "disagree": 0, "too_close_to_tell": 2}, "mean_difference": 0.035, "mean_absolute_difference_as_percent_of_the_mean_size": 1.8, "mean_absolute_difference_in_changes_between_members_as_percent_of_their_mean_size": 5.5}, "BEEF-vdW against rev-vdW-DF2": {"on_each_member's_sign": {"agree": 4, "disagree": 0}, "on_each_pair's_order": {"agree": 4, "disagree": 0, "too_close_to_tell": 2}, "mean_difference": 0.105, "mean_absolute_difference_as_percent_of_the_mean_size": 4.8, "mean_absolute_difference_in_changes_between_members_as_percent_of_their_mean_size": 8.3}}}]}